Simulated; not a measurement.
{"material": "P4/nmm TmOI(001) on I4₁/a BaMoO₄(001)", "family": "junctions of semiconductors and insulators", "design": {"substrate": "BaMoO4", "film": "TmOI", "fit": 1}, "method": "One abrupt interface between two stoichiometric slabs in vacuum, at 0 K, with the film strained to the substrate. Indices are on the axes of each space group's standard setting. Each crystal was relaxed beforehand in r²SCAN+rVV10 in VASP. The learned potential PET-MAD ranked its faces and endings, and with D3 chose the arrangement, and but for magnetic metals and some other magnets set the film's thinning and inner displacements and each slab's far face, which DFT holds as they are. r²SCAN+rVV10 in our DFT code (PAW, 480 eV, dipole correction) relaxed up to 6 Å on each side of the interface, and the same atoms of each slab alone, for up to three pairs of endings. The values are those of the pair with the highest work of separation less the cost of its two cuts, which is the potential's less what the bare slabs gain in DFT. Band edges are those of the unstrained bulk crystals in HSE06, plus any spin–orbit shift from r²SCAN in VASP, lined up by the atoms' potentials in each slab's middle, and followed to the interface along any field there.", "check_against_measurements": {"summary": "The valence offsets were compared with published measurements on 103 pairs, whatever face was measured, and the conduction offsets on 40, many of them derived from measured gaps. They were 0.91 and 0.93 eV off (root mean square). Half of the valence offsets were within 0.38 eV, but 19 missed by over 1 eV, and the worst by 3.9 eV. Sorted afterwards, those with a face that is said to be made neutral by a partly filled plane, or with a warning of a field, did no better than predicting no change, and those with a gap of over 6 eV were about 1.2 eV off. The work and the dipole are unchecked. About a fifth of the library was added after this comparison: most of its magnets, ordered alloys and semimetals, every crystal of over 24 atoms, and those with Pr, Nd or a noble gas.", "properties": {"valence offset": {"bar": "missed, with a mean error in a change of 0.92 eV, against a bar of 0.35 and 1.76 for predicting no change", "least_change_taken_as_resolved": "0.95 eV"}, "conduction offset": {"bar": "missed, with a mean error in a change of 0.70 eV, against a bar of 0.35 and 1.42 for predicting no change", "least_change_taken_as_resolved": "0.95 eV"}}}, "known_limit": "Where our DFT code holds a lanthanide's 4f shell in the core, it uses pslibrary's PAW files with an added f projector. That projector was set by agreement with VASP, so a repeat in VASP isn't wholly independent. Our DFT code often warns that a k-mesh, which is shifted off Γ, lacks the crystal's symmetry. For 107 bulk crystals with that warning, the HSE06 gaps were within 0.1 eV of VASP's. Its effect on the slabs is untested.", "warnings": ["The 4f electrons of Tm are held in the core, as for a trivalent atom, by pslibrary's PAW files with an added f projector that was set by agreement with VASP.", "Nothing tests how far the two crystals would react in time, or whether this interface could be grown. Other faces, endings or oxygen contents can give very different values."], "substrate": {"formula": "BaMoO4", "space_group": "I4_1/a", "lattice_lengths_A": [5.588, 5.588, 12.626], "face": "(001)", "cells_in_the_ending": 1, "outer_planes_before_relaxing": "O₂, BaMo at 1.0 Å, O₂ at 2.0 Å", "on_the_relaxed_bare_face": "each element's outermost atom lies at a depth of 0.0 Å for O, 0.9 Å for Ba and 1.0 Å for Mo", "hse06_gap_eV": 5.52, "r2scan_rvv10_gap_without_spin_orbit_coupling_eV": 4.45, "spin_orbit_coupling_included": true, "bare_ionisation_energy_eV": 7.99, "bare_electron_affinity_eV": 2.47}, "film": {"formula": "TmOI", "space_group": "P4/nmm", "lattice_lengths_A": [3.853, 3.853, 9.14], "face": "(001)", "cells_in_the_ending": 1, "outer_planes_before_relaxing": "I, Tm at 1.9 Å, O₂ at 3.0 Å", "on_the_relaxed_bare_face": "each element's outermost atom lies at a depth of 0.0 Å for I, 1.9 Å for Tm and 2.9 Å for O", "note": "The lattice lengths are the unstrained crystal's, and the bare levels the strained film's.", "hse06_gap_eV": 4.01, "r2scan_rvv10_gap_without_spin_orbit_coupling_eV": 3.72, "spin_orbit_coupling_included": true, "bare_ionisation_energy_eV": 6.64, "bare_electron_affinity_eV": 2.62}, "fit": "2 cells of TmOI(001) on 1 of BaMoO₄(001), with [1-10] along [100], in 31.2 Å² and 60 atoms; the film is strained by +2.6% and +2.6% in the plane and −3.6% along its normal", "values": {"valence_offset_eV": 1.16, "conduction_offset_eV": -0.35, "work_of_separation_J_per_m2": 0.32, "shortest_distance_across_A": 3.37, "interface_dipole_eV": -0.2, "alignment": "straddling (type I), with the lower conduction edge in TmOI and the higher valence edge in TmOI"}, "standard_errors": {}, "definitions": {"valence_offset_eV": "The film's valence edge less the substrate's.", "conduction_offset_eV": "The film's conduction edge less the substrate's.", "work_of_separation_J_per_m2": "The energy to part the interface into two relaxed slabs, with the film still strained.", "shortest_distance_across_A": "The shortest distance between an atom of the substrate and one of the film.", "interface_dipole_eV": "How far joining raises the film's levels against the substrate's, from where a common vacuum level puts them."}, "search": ["the learned potential PET-MAD, with D3's dispersion, relaxed 32 placings, and has a work of separation of 0.31 J/m² for this one", "BaMoO₄ ends, before relaxing and in one cell of its face, in O₂, BaMo at 1.0 Å, O₂ at 2.0 Å", "TmOI ends, before relaxing and in one cell of its face, in I, Tm at 1.9 Å, O₂ at 3.0 Å", "the potential has no spin, and was given Y in place of Tm"], "other_endings": [], "bonding": "shortest distance across 3.37 Å (I–O, the film's atom first); contacts within 1.17 times their covalent radii and 0.7 Å of both atoms' shortest: I–Ba 6.4 per nm² at 3.94–3.95 Å", "structure": {"cell_A": [[5.588, 0.0, 0.0], [0.0, 5.588, 0.0], [0.0, 0.0, 48.0]], "symbols": "O O Ba Mo O O O O Ba Mo O O O O Ba Mo O O O O Ba Mo O O O O Ba Mo O O O O Ba Mo O O I Tm O O Tm I I Tm O O Tm I I Tm O O Tm I I Tm O O Tm I", "substrate_atoms": 36, "positions_from_the_learned_potential_A": [[1.22, 3.56, 6.51], [4.35, 2.03, 6.51], [2.79, 5.59, 7.44], [5.58, 2.79, 7.5], [4.81, 4.1, 8.45], [0.78, 1.48, 8.44], [3.49, 1.49, 9.61], [2.09, 4.09, 9.61], [5.59, 0.0, 10.59], [2.79, 2.79, 10.59], [1.5, 2.1, 11.58], [4.09, 3.49, 11.58], [4.09, 0.69, 12.75], [1.5, 4.9, 12.75], [0.0, 2.79, 13.75], [2.79, 0.0, 13.75], [2.1, 1.3, 14.74], [3.49, 4.29, 14.74], [0.69, 4.29, 15.91], [4.9, 1.3, 15.91], [2.79, 2.79, 16.9], [0.0, 0.0, 16.9], [4.29, 4.9, 17.9], [1.3, 0.69, 17.9], [1.3, 3.49, 19.07], [4.29, 2.1, 19.07], [2.79, 0.0, 20.06], [0.0, 2.79, 20.06], [4.88, 4.09, 21.04], [0.71, 1.5, 21.04], [3.61, 1.51, 22.18], [2.0, 4.09, 22.18], [0.0, 0.0, 23.22], [2.8, 2.8, 23.12], [1.6, 1.99, 24.12], [4.0, 3.59, 24.13], [1.41, 1.4, 41.49], [4.21, 1.4, 39.59], [2.81, 2.8, 38.52], [2.81, 0.0, 38.52], [1.41, 1.4, 37.44], [4.2, 1.4, 35.58], [1.41, 1.4, 32.52], [4.2, 1.41, 30.62], [2.81, 2.8, 29.54], [2.81, 0.01, 29.56], [1.4, 1.4, 28.48], [4.21, 1.36, 26.6], [4.2, 4.19, 41.49], [1.41, 4.2, 39.59], [0.01, 0.0, 38.52], [0.01, 2.8, 38.52], [4.2, 4.19, 37.44], [1.41, 4.19, 35.58], [4.2, 4.19, 32.52], [1.41, 4.19, 30.62], [0.01, 0.01, 29.56], [0.01, 2.8, 29.55], [4.21, 4.21, 28.48], [1.4, 4.23, 26.6]], "relaxed_positions_A": [[1.22, 3.56, 6.51], [4.35, 2.03, 6.51], [2.79, 5.59, 7.44], [5.58, 2.79, 7.5], [4.81, 4.1, 8.45], [0.78, 1.48, 8.44], [3.49, 1.49, 9.61], [2.09, 4.09, 9.61], [5.59, 0.0, 10.59], [2.79, 2.79, 10.59], [1.5, 2.1, 11.58], [4.09, 3.49, 11.58], [4.09, 0.69, 12.75], [1.5, 4.9, 12.75], [0.0, 2.79, 13.75], [2.79, 0.0, 13.75], [2.1, 1.3, 14.74], [3.49, 4.29, 14.74], [0.69, 4.29, 15.91], [4.9, 1.3, 15.91], [2.79, 2.79, 16.9], [0.0, 0.0, 16.9], [4.29, 4.9, 17.9], [1.3, 0.69, 17.9], [1.3, 3.49, 19.07], [4.29, 2.1, 19.07], [2.79, -0.0, 20.05], [0.0, 2.79, 20.06], [4.88, 4.09, 21.04], [0.71, 1.5, 21.04], [3.6, 1.51, 22.16], [1.99, 4.08, 22.17], [0.0, 0.0, 23.21], [2.8, 2.79, 23.11], [1.6, 2.0, 24.12], [4.0, 3.59, 24.11], [1.41, 1.4, 41.37], [4.21, 1.41, 39.47], [2.81, 2.8, 38.4], [2.81, 0.01, 38.4], [1.41, 1.4, 37.32], [4.2, 1.4, 35.47], [1.41, 1.4, 32.4], [4.2, 1.41, 30.53], [2.81, 2.8, 29.5], [2.81, 0.0, 29.52], [1.4, 1.39, 28.5], [4.21, 1.36, 26.64], [4.2, 4.2, 41.37], [1.41, 4.2, 39.47], [0.01, 0.01, 38.4], [0.01, 2.8, 38.4], [4.2, 4.2, 37.32], [1.41, 4.2, 35.47], [4.2, 4.19, 32.4], [1.41, 4.19, 30.53], [0.01, 0.0, 29.53], [0.01, 2.8, 29.51], [4.21, 4.21, 28.5], [1.39, 4.23, 26.64]], "largest_force_eV_per_A": 0.019}, "notes_on_the_results": {"warnings": ["In the slab of TmOI, the elements' potentials have shifted from the bulk's by amounts that differ by 0.54 eV, and their mean places its edges."]}, "run_times": ["structure search with the learned potential PET-MAD and D3 (60 atoms): 111 s on 16 vCPUs (AMD EPYC).", "r²SCAN+rVV10 potentials and edges of a bulk crystal in our DFT code, 2 runs (6 to 12 atoms): 6 s each on 16 vCPUs (AMD EPYC).", "HSE06 band edges of a bulk crystal in our DFT code (12 atoms): 9 s on 16 vCPUs (AMD EPYC).", "HSE06 band edges of a bulk crystal in our DFT code (6 atoms): 29 s on 16 vCPUs (AMD EPYC).", "r²SCAN+rVV10 relaxation of a slab in our DFT code, 3 runs (24 to 60 atoms): 46 to 156 s each on 16 vCPUs (AMD EPYC, Intel Xeon).", "r²SCAN+rVV10 single point of a slab in our DFT code, 3 runs (24 to 60 atoms): 13 to 52 s each on 16 vCPUs (AMD EPYC, Intel Xeon)."]}